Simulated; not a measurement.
{"formula": "Ba3In2MoO9", "space_group": "Immm", "property": "phonon spectrum", "method": {"name": "harmonic phonons by finite displacements in r²SCAN", "program": "The DFT code for the forces and phonopy 4.13 for the interpolation, with our own scripts for the force constants and sums", "known_error": "In our tests of r²SCAN on insulators without moments, the highest optical frequency at Γ, without any longitudinal shift, was typically 1.3% from the measured one (91 crystals) and the entropy at 298 K 1.2% (62), with nine in ten within about 6 and 4%, but one soft polar mode was 30% too low."}, "notes": ["The force constants are from frozen waves at 5 distinct wavevectors, on a superlattice that is at least 11 Å across.", "The LO–TO splitting is from Born charges and ε∞ found by perturbation theory with r²SCAN.", "The sums over the modes are given whether or not the crystal survives to each temperature, and leave out anharmonicity and thermal expansion.", "An instability between the calculated wavevectors could be missed, as could a weak one to a uniform strain.", "The Debye temperature is that of a Debye spectrum with the same mean frequency, and can lie far from the usual one, which rests on the sound waves.", "The dispersion's lines are in the reciprocal axes of the conventional cell, and run from Γ up to the wave that doubles the primitive cell. A point with * is interpolated, which is least sure for the lowest branches, and can make a real mode imaginary. At ζ = 0 the longitudinal modes have their shift for that direction.", "Wavevectors q are in the reciprocal axes of the conventional cell.", "The remaining notes are on the crystal's structure and ground state.", "The gap in r²SCAN is typically 20 to 30% too narrow, by our tests."], "caution": "The crystal's structure or ground state is in some doubt; see the notes after the results.", "structure": {"cell": {"a": 5.889, "b": 8.325, "c": 17.669}, "sites": [["Ba", "4g", 0, 0.2345, 0], ["Ba", "8l", 0, 0.2583, 0.3375], ["In", "2b", 0, 0.5, 0.5], ["In", "2c", 0.5, 0.5, 0], ["In", "4i", 0, 0, 0.1702], ["Mo", "4j", 0.5, 0, 0.3335], ["O", "4h", 0, 0.2424, 0.5], ["O", "8l", 0, 0.2696, 0.1715], ["O", "8m", 0.2495, 0, 0.0872], ["O", "8m", 0.2631, 0, 0.2564], ["O", "8m", 0.2718, 0, 0.4096]], "relaxed_in": "r²SCAN", "starting_structure": "a guess, made by putting other elements into another crystal's structure, and relaxing or resizing it with learned potentials"}, "values": {"has_imaginary_modes": false, "highest_frequency_cm-1": 800, "optical_frequencies_at_gamma_cm-1": [28, 36, 41, 76, 77, 79, 81, 83, 85, 88, 90, 92, 93, 95, 103, 105, 106, 109, 112, 112, 114, 115, 117, 124, 132, 132, 141, 158, 160, 161, 162, 166, 170, 173, 176, 179, 183, 186, 196, 204, 205, 207, 213, 219, 224, 238, 239, 245, 248, 248, 264, 266, 271, 273, 277, 282, 317, 327, 354, 355, 363, 386, 390, 395, 406, 420, 421, 424, 426, 476, 510, 513, 528, 534, 559, 562, 562, 566, 574, 594, 599, 672, 710, 715, 727, 787, 800], "frequencies_at_zone_boundary_cm-1": {"q = (0, 0, 1)": [54, 55, 57, 58, 72, 79, 80, 82, 82, 87, 88, 91, 92, 93, 95, 95, 99, 101, 101, 102, 105, 111, 112, 115, 115, 116, 118, 123, 127, 128, 128, 135, 138, 145, 160, 165, 176, 187, 193, 202, 206, 209, 213, 216, 219, 227, 229, 229, 232, 241, 241, 243, 246, 254, 254, 266, 274, 277, 320, 328, 340, 352, 361, 388, 388, 402, 406, 412, 413, 415, 426, 426, 481, 499, 514, 531, 532, 556, 567, 569, 573, 591, 599, 672, 687, 712, 714, 735, 793, 797], "q = (0, 1/2, 1/2)": [60, 60, 63, 64, 78, 79, 83, 84, 84, 85, 87, 87, 94, 94, 94, 96, 98, 101, 102, 107, 111, 124, 124, 126, 126, 128, 129, 132, 140, 140, 143, 144, 149, 151, 152, 157, 167, 170, 185, 187, 190, 191, 201, 211, 218, 219, 222, 223, 231, 242, 243, 247, 248, 254, 267, 271, 273, 292, 308, 336, 337, 342, 359, 390, 397, 398, 405, 408, 414, 419, 421, 424, 480, 502, 514, 515, 532, 565, 566, 575, 578, 592, 598, 599, 711, 726, 734, 737, 792, 796], "q = (1/2, 0, 1/2)": [72, 74, 74, 74, 75, 79, 81, 82, 83, 85, 85, 92, 93, 94, 96, 96, 102, 105, 108, 109, 111, 113, 116, 126, 127, 130, 134, 138, 144, 152, 157, 164, 167, 168, 173, 177, 183, 187, 189, 199, 202, 210, 214, 217, 217, 221, 226, 231, 236, 240, 243, 246, 258, 269, 271, 278, 278, 282, 294, 326, 350, 367, 371, 374, 375, 388, 407, 415, 425, 428, 429, 430, 492, 506, 526, 537, 551, 552, 554, 566, 579, 594, 603, 672, 680, 705, 708, 736, 788, 790], "q = (1/2, 1/2, 0)": [74, 76, 78, 79, 80, 81, 81, 84, 85, 87, 87, 88, 90, 92, 93, 95, 99, 111, 123, 125, 126, 130, 133, 136, 139, 140, 140, 143, 145, 146, 148, 153, 166, 169, 169, 172, 177, 177, 184, 190, 193, 196, 203, 208, 218, 220, 228, 230, 232, 244, 244, 260, 262, 267, 275, 279, 284, 288, 306, 312, 354, 355, 363, 377, 378, 384, 409, 409, 426, 426, 430, 430, 493, 499, 502, 520, 560, 563, 565, 578, 580, 594, 600, 602, 713, 718, 725, 740, 788, 790]}, "dispersion_cm-1": {"(ζ, 0, 0)": {"ζ = 0": [0, 0, 0, 28, 36, 41, 76, 77, 79, 81, 84, 85, 88, 90, 92, 93, 95, 103, 105, 106, 112, 112, 114, 115, 117, 119, 124, 132, 141, 141, 161, 161, 162, 166, 170, 172, 173, 176, 183, 186, 187, 196, 204, 207, 213, 219, 224, 238, 239, 245, 248, 248, 264, 266, 271, 273, 277, 279, 282, 317, 354, 355, 363, 386, 390, 395, 406, 410, 420, 421, 424, 426, 476, 513, 520, 528, 534, 559, 562, 562, 566, 587, 594, 672, 710, 710, 715, 727, 787, 800], "ζ = 1/2*": [71, 72, 74, 76, 78, 80, 80, 81, 82, 84, 88, 92, 93, 93, 93, 96, 98, 103, 109, 110, 111, 112, 125, 127, 130, 130, 131, 136, 141, 146, 148, 163, 176, 176, 177, 178, 180, 184, 196, 199, 200, 207, 212, 213, 218, 224, 227, 230, 233, 240, 241, 246, 265, 266, 273, 276, 277, 284, 294, 325, 352, 366, 372, 373, 376, 388, 407, 415, 426, 427, 430, 430, 498, 499, 528, 530, 551, 554, 561, 566, 578, 594, 602, 672, 683, 699, 712, 736, 788, 790], "ζ = 1": [54, 55, 57, 58, 72, 79, 80, 82, 82, 87, 88, 91, 92, 93, 95, 95, 99, 101, 101, 102, 105, 111, 112, 115, 115, 116, 118, 123, 127, 128, 128, 135, 138, 145, 160, 165, 176, 187, 193, 202, 206, 209, 213, 216, 219, 227, 229, 229, 232, 241, 241, 243, 246, 254, 254, 266, 274, 277, 320, 328, 340, 352, 361, 388, 388, 402, 406, 412, 413, 415, 426, 426, 481, 499, 514, 531, 532, 556, 567, 569, 573, 591, 599, 672, 687, 712, 714, 735, 793, 797]}, "(0, ζ, 0)": {"ζ = 0": [0, 0, 0, 28, 36, 41, 76, 77, 79, 81, 83, 85, 88, 90, 92, 93, 95, 103, 105, 106, 109, 112, 114, 115, 117, 119, 132, 132, 137, 141, 158, 161, 161, 162, 166, 172, 176, 179, 183, 186, 196, 204, 205, 207, 213, 219, 224, 224, 238, 239, 245, 248, 251, 264, 271, 273, 277, 282, 317, 327, 327, 355, 363, 386, 390, 395, 406, 407, 420, 422, 424, 426, 476, 510, 513, 528, 534, 562, 562, 566, 574, 594, 599, 635, 710, 715, 727, 727, 787, 800], "ζ = 1/2*": [56, 57, 62, 70, 71, 72, 77, 83, 86, 88, 90, 91, 92, 95, 96, 99, 100, 100, 107, 107, 110, 116, 123, 125, 126, 132, 133, 134, 138, 142, 144, 144, 148, 155, 155, 156, 165, 170, 171, 185, 190, 195, 206, 210, 217, 218, 223, 225, 234, 235, 238, 247, 258, 261, 261, 273, 274, 288, 307, 337, 340, 343, 355, 392, 397, 398, 402, 411, 413, 420, 420, 425, 478, 505, 510, 519, 530, 566, 568, 574, 578, 594, 597, 599, 710, 725, 734, 738, 793, 796], "ζ = 1": [54, 55, 57, 58, 72, 79, 80, 82, 82, 87, 88, 91, 92, 93, 95, 95, 99, 101, 101, 102, 105, 111, 112, 115, 115, 116, 118, 123, 127, 128, 128, 135, 138, 145, 160, 165, 176, 187, 193, 202, 206, 209, 213, 216, 219, 227, 229, 229, 232, 241, 241, 243, 246, 254, 254, 266, 274, 277, 320, 328, 340, 352, 361, 388, 388, 402, 406, 412, 413, 415, 426, 426, 481, 499, 514, 531, 532, 556, 567, 569, 573, 591, 599, 672, 687, 712, 714, 735, 793, 797]}, "(0, 0, ζ)": {"ζ = 0": [0, 0, 0, 28, 36, 41, 76, 77, 79, 81, 83, 85, 88, 90, 92, 95, 97, 103, 105, 106, 109, 112, 112, 114, 117, 124, 132, 132, 132, 141, 158, 161, 161, 162, 170, 171, 173, 176, 179, 186, 193, 196, 204, 205, 213, 215, 224, 238, 239, 245, 246, 248, 248, 266, 271, 271, 273, 282, 317, 327, 335, 354, 355, 386, 390, 395, 406, 408, 420, 421, 424, 426, 476, 510, 513, 528, 534, 559, 562, 566, 574, 577, 599, 672, 707, 715, 716, 727, 787, 800], "ζ = 1/2*": [31, 31, 48, 54, 66, 68, 72, 74, 79, 81, 83, 87, 89, 90, 94, 97, 98, 99, 102, 102, 105, 110, 113, 113, 117, 118, 124, 127, 134, 138, 141, 142, 150, 159, 168, 168, 173, 185, 189, 190, 198, 205, 210, 211, 216, 224, 225, 231, 238, 239, 241, 245, 253, 256, 266, 269, 276, 278, 323, 323, 337, 353, 358, 387, 389, 398, 406, 410, 417, 418, 425, 426, 479, 502, 514, 532, 533, 557, 565, 565, 575, 584, 599, 672, 698, 710, 716, 733, 790, 799], "ζ = 1": [54, 55, 57, 58, 72, 79, 80, 82, 82, 87, 88, 91, 92, 93, 95, 95, 99, 101, 101, 102, 105, 111, 112, 115, 115, 116, 118, 123, 127, 128, 128, 135, 138, 145, 160, 165, 176, 187, 193, 202, 206, 209, 213, 216, 219, 227, 229, 229, 232, 241, 241, 243, 246, 254, 254, 266, 274, 277, 320, 328, 340, 352, 361, 388, 388, 402, 406, 412, 413, 415, 426, 426, 481, 499, 514, 531, 532, 556, 567, 569, 573, 591, 599, 672, 687, 712, 714, 735, 793, 797]}}, "density_of_states": {"bin_width_cm-1": 40, "percent_of_modes": [0, 7, 18, 12, 10, 9, 8, 3, 3, 4, 7, 0, 3, 3, 5, 1, 0, 2, 2, 2]}, "mean_frequency_cm-1": 283, "mean_frequency_by_element_cm-1": {"Ba": 97, "In": 184, "Mo": 270, "O": 369}, "debye_temperature_of_the_mean_frequency_K": 543, "widest_gap_cm-1": 46, "branch_groups": [{"branches": 72, "range_cm-1": [0, 430], "kinetic_energy_percent": {"O": 51, "Ba": 25, "In": 16}}, {"branches": 12, "range_cm-1": [476, 672], "kinetic_energy_percent": {"O": 95}}, {"branches": 4, "range_cm-1": [680, 740], "kinetic_energy_percent": {"O": 94}}, {"branches": 2, "range_cm-1": [786, 800], "kinetic_energy_percent": {"O": 99}}], "zero_point_energy_meV_per_atom": 52.7, "vibrational_free_energy_meV_per_atom": {"50 K": 52, "100 K": 50, "200 K": 36, "298 K": 13, "600 K": -95, "1000 K": -294}, "vibrational_entropy_J_per_K_mol_atoms": {"50 K": 2.4, "100 K": 8.1, "200 K": 18.2, "298 K": 25.9, "600 K": 41.5, "1000 K": 53.9}, "isochoric_heat_capacity_J_per_K_mol_atoms": {"50 K": 5.2, "100 K": 11.3, "200 K": 17.7, "298 K": 20.7, "600 K": 23.6, "1000 K": 24.4}, "isochoric_specific_heat_at_298_K_J_per_g_K": 0.352, "mean_on_site_force_constant_N_per_m": {"Ba": 91, "In": 288, "Mo": 533, "O": 166}, "rms_displacement_along_one_axis_at_298_K_Å": {"Ba": 0.085, "In": 0.06, "Mo": 0.056, "O": 0.105}, "rms_displacement_along_one_axis_at_0_K_Å": {"Ba": 0.037, "In": 0.031, "Mo": 0.03, "O": 0.064}, "rms_displacement_by_axis_at_298_K_Å": {"Ba": {"a": 0.085, "b": 0.084, "c": 0.085}, "In": {"a": 0.06, "b": 0.061, "c": 0.06}, "Mo": {"a": 0.056, "b": 0.056, "c": 0.056}, "O": {"a": 0.107, "b": 0.105, "c": 0.105}}}, "ground_state": {"method": "r²SCAN", "program": "dft", "energy_above_hull_meV_per_atom": 0, "magnetic_order": "none"}, "notes_on_the_results": {"notes": ["The optical frequencies at Γ are without the shift of the longitudinal modes, which takes none above the highest.", "The zone's boundary is listed only where a wave doubles the cell. The softest mode there has 71% of its kinetic energy on Ba and 21% on In, and moves the atoms mostly along a. Ba moves furthest.", "The remaining notes are on the crystal's structure and ground state.", "Learned potentials relaxed some other structures of this formula and put them higher, and DFT didn't calculate them, so one may still be lower."]}, "run_times": {"this_property": ["r²SCAN single point, 129 runs: from 11 s (30 atoms, 72 k-points) to 66 s (60 atoms, 36 k-points) on 16 vCPUs, summing to 82 min.", "r²SCAN DFPT permittivity and Born charges with their ground state (30 atoms, 48 k-points, further k-points of its own for the field's response): 38 s on 16 vCPUs (AMD EPYC).", "phonopy, phonon spectrum and thermal properties from given force constants (30 atoms): 13 s on 4 vCPUs (AMD EPYC).", "phonopy, phonon density of states from given force constants (30 atoms): 7 s on 4 vCPUs (AMD EPYC).", "phonopy, phonon dispersion from given force constants (30 atoms): 2 s on 4 vCPUs (AMD EPYC).", "Together these used 22 vCPU-hours."]}}